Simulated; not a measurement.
{"title": "Ordered monolayers of R–SiMe₂(NMe₂) (R = phenyl) on 4H-SiC(0001), with one OH on each top Si atom", "method": "Plane-wave PAW DFT in VASP 6.6.1, at 0 K with no vibrations. rev-vdW-DF2 relaxed the structures, and r²SCAN+rVV10, optB88-vdW and BEEF-vdW are single points on those. The three vdW-DFs use VASP's recommended PAW datasets at 500 eV, and r²SCAN+rVV10 harder ones at 600 eV. The single points have real-space projectors, a dipole correction and on a metal a finer mesh of k-points than the relaxations. Smearing is Gaussian, of 0.15 eV on a metal and otherwise 0.03, and energies are extrapolated to none. At each density, rigid molecules with extended chains were packed from random starts, the learned potential PET-MAD-S with D3 relaxed and varied the best of those, and DFT relaxed the lowest few. The free molecule is the lowest of up to four conformers, with its chain extended.", "known_errors": "This kind of calculation missed our marks against measured monolayers, each of which was compared at its measured density, or else at the one with the lowest energy per molecule. For 33 layers the change of work function was off by 0.5 to 0.6 eV (69 to 87%, by the functional), mostly too negative, which is about as poor as guessing one value. Only 8 of those were measured from a clean face, and there rev-vdW-DF2 was off by 0.4 eV (56%). The tilts of 22 were off by 23° (109%), mostly too large. The thicknesses of 13 were off by 18%, and the densities of 18 by 19%, both mostly too small. The energies are unchecked. A second, harder search of 55 random layers found a packing over 0.1 eV lower for 3 of them, by up to 0.3 eV (16%). It moved their changes of work function, which depend strongly on the packing, by about 0.14 eV (12%) on average, and by up to 1.6 eV. Finer k-points moved 16 layers' energies by at most 0.02 eV (0.3% on average). The layer is a perfect crystal with at most three molecules in its cell, on a flat face. So small a cell can space the heads unevenly, which overstates a layer's crowding. A real layer has disordered chains, domains and pinholes, and may rebuild the face, as thiolates do on Cu, Ag and Au by binding adatoms. The search started from the stated form of the head, with acidic protons free to move, so another form may be lower. No barrier to forming the layer, or to its falling apart, was calculated. The energies leave out the entropy that a gas loses on binding, and any solvent, so they don't by themselves say which density forms. ", "face": {"name": "4H-SiC(0001), with one OH on each top Si atom", "made": "The slab was cut from the bulk crystal, with 4 bilayers and an H-capped back. The lowest bilayer and its H are held. The best arrangements from annealing with the learned potential PET-MAD-S were at most 0.01 eV lower in DFT. It keeps the lattice constants of r²SCAN+rVV10, and was relaxed again in each layer's own cell.", "reference": "In some cells the clean face takes another form, which in rev-vdW-DF2 lowers its energy by 0.17 eV per nm², and changes its work function by +0.25 eV. The energies and changes of work function all count from that form, whose gain per area and vacuum level are from runs in one such cell.", "caveat": "The full, ordered layer is an idealised ending. It ends on a hexagonally stacked bilayer, which is one of this polytype's two sorts of terrace."}, "molecule": {"formula": "C₁₀H₁₇NSi", "smiles": "CN(C)[Si](C)(C)c1ccccc1", "R": "phenyl"}, "equation": "O–H* + R–SiMe₂(NMe₂) → O–SiMe₂R* + HNMe₂", "notation": "* marks what is on the face, and a negative energy is downhill from the clean face and the gas. A tilt is from the face's normal, and the thickness runs from the clean face's highest atom to each molecule's highest, both other than H, and is averaged over the cell's molecules. The change of work function is that of the vacuum level over the face, against that under the slab. It leaves out band bending.", "layers": [{"molecules_per_nm²": 3.05, "area_per_molecule_Å²": 32.8, "molecules_in_the_cell": 2, "k_points": "2×3", "energy_of_the_equation_per_molecule_eV": {"rev-vdW-DF2": 0.0, "r²SCAN+rVV10": -0.11, "optB88-vdW": -0.27, "BEEF-vdW": 0.45}, "energy_per_area_in_rev-vdW-DF2_eV_per_nm²": 0.0, "change_of_work_function_eV": {"rev-vdW-DF2": -0.35, "r²SCAN+rVV10": -0.33, "optB88-vdW": -0.34, "BEEF-vdW": -0.32}, "tilt_of_each_tail_degrees": [30, 32], "thickness_Å": 5.4, "each_molecule's_bonds_to_the_face_Å": ["Si–O 1.69", "Si–O 1.70"], "packings_relaxed_with_the_potential": 80, "DFT's_other_packings_above_it_eV_per_molecule": [0.02, 0.09]}, {"molecules_per_nm²": 2.44, "area_per_molecule_Å²": 40.9, "molecules_in_the_cell": 1, "k_points": "2×3", "energy_of_the_equation_per_molecule_eV": {"rev-vdW-DF2": 0.05, "r²SCAN+rVV10": -0.03, "optB88-vdW": -0.2, "BEEF-vdW": 0.35}, "energy_per_area_in_rev-vdW-DF2_eV_per_nm²": 0.1, "change_of_work_function_eV": {"rev-vdW-DF2": -0.43, "r²SCAN+rVV10": -0.41, "optB88-vdW": -0.43, "BEEF-vdW": -0.41}, "tilt_of_each_tail_degrees": [45], "thickness_Å": 5.1, "each_molecule's_bonds_to_the_face_Å": ["Si–O 1.69"], "packings_relaxed_with_the_potential": 80, "DFT's_other_packings_above_it_eV_per_molecule": [0.04, 0.06]}, {"molecules_per_nm²": 2.04, "area_per_molecule_Å²": 49.1, "molecules_in_the_cell": 1, "k_points": "2×3", "energy_of_the_equation_per_molecule_eV": {"rev-vdW-DF2": -0.48, "r²SCAN+rVV10": -0.61, "optB88-vdW": -0.77, "BEEF-vdW": -0.25}, "energy_per_area_in_rev-vdW-DF2_eV_per_nm²": -1.0, "change_of_work_function_eV": {"rev-vdW-DF2": -0.34, "r²SCAN+rVV10": -0.32, "optB88-vdW": -0.33, "BEEF-vdW": -0.32}, "tilt_of_each_tail_degrees": [58], "thickness_Å": 4.0, "each_molecule's_bonds_to_the_face_Å": ["Si–O 1.67"], "packings_relaxed_with_the_potential": 80, "DFT's_other_packings_above_it_eV_per_molecule": [0.0, 0.06]}], "between_the_densities": {"molecules_per_nm²_with_the_lowest_energy_per_molecule": {"rev-vdW-DF2": 2.04, "r²SCAN+rVV10": 2.04, "optB88-vdW": 2.04, "BEEF-vdW": 2.04}, "one_density_is_within_0.05_eV_of_the_lowest_in_every_method": true, "energy_of_each_added_molecule_eV": {"from 2.04 to 2.44 per nm²": {"rev-vdW-DF2": 2.7, "r²SCAN+rVV10": 2.8, "optB88-vdW": 2.6, "BEEF-vdW": 3.3}, "from 2.44 to 3.05 per nm²": {"rev-vdW-DF2": -0.2, "r²SCAN+rVV10": -0.4, "optB88-vdW": -0.5, "BEEF-vdW": 0.8}}, "note": "An added molecule's energy is a small difference between two layers, which magnifies their errors several times."}, "structure_of_one_layer": {"molecules_per_nm²": 2.04, "cell_Å": [[-5.326, 6.15, 0.0], [-5.326, -3.075, 0.0], [0.0, 0.0, 36.0]], "atoms_Å": ["C -5.33 3.07 2.10 held", "H -5.33 3.08 1.00 held", "Si -4.44 4.61 2.73 held", "C -4.44 4.61 4.63", "Si -5.32 3.07 5.26", "C -5.32 3.07 7.15", "Si -3.55 3.07 7.81", "C -3.55 3.07 9.73", "Si -5.33 3.06 10.31", "O -5.34 2.99 11.98", "H -6.26 3.02 12.34", "C -2.66 -1.54 2.10 held", "H -2.66 -1.54 1.00 held", "Si -1.78 0.00 2.73 held", "C -1.78 0.00 4.62", "Si -2.66 -1.54 5.26", "C -2.66 -1.53 7.14", "Si -6.21 4.61 7.78", "C -6.21 4.60 9.68", "Si -7.99 4.62 10.26", "O -7.90 4.65 11.93", "H -3.46 -1.34 12.33", "C -5.33 -0.00 2.10 held", "H -5.33 0.00 1.00 held", "Si -4.44 1.54 2.73 held", "C -4.44 1.54 4.63", "Si -5.33 -0.00 5.26", "C -5.32 -0.01 7.16", "Si -3.54 0.01 7.79", "C -3.54 0.02 9.69", "Si -5.32 -0.01 10.29", "O -5.29 -0.04 11.95", "H -5.19 0.87 12.32", "C -7.99 1.54 2.10 held", "H -7.99 1.54 1.00 held", "Si -7.10 3.07 2.73 held", "C -7.10 3.07 4.63", "Si -7.99 1.53 5.26", "C -7.99 1.53 7.15", "Si -6.22 1.53 7.78", "C -6.21 1.53 9.68", "Si -7.98 1.56 10.29", "O -7.92 1.69 11.95", "H -8.77 2.04 12.31", "C 0.00 -0.00 2.10 held", "H 0.00 0.00 1.00 held", "Si -4.44 -1.54 2.73 held", "C -4.44 -1.54 4.62", "Si -0.00 0.00 5.26", "C -0.00 -0.00 7.15", "Si -8.88 3.08 7.77", "C -8.87 3.08 9.65", "Si -10.63 3.06 10.29", "O -10.42 3.00 11.94", "H -0.55 -0.26 12.50", "C -2.66 1.54 2.10 held", "H -2.66 1.54 1.00 held", "Si -7.10 0.00 2.73 held", "C -7.10 -0.00 4.62", "Si -2.66 1.54 5.26", "C -2.66 1.54 7.15", "Si -6.22 -1.54 7.80", "C -6.21 -1.55 9.72", "Si -2.65 1.54 10.39", "O -2.63 1.51 12.05", "Si -2.56 1.62 13.71", "C -4.21 1.24 14.51", "C -2.16 3.31 14.41", "C -1.41 0.33 14.50", "C -0.17 0.70 15.06", "C 0.61 -0.20 15.80", "C 0.16 -1.50 16.00", "C -1.07 -1.90 15.47", "C -1.85 -0.99 14.75", "H -4.06 1.27 15.60", "H -4.95 2.02 14.25", "H -4.62 0.26 14.26", "H -1.37 3.85 13.91", "H -3.07 3.92 14.36", "H -1.90 3.17 15.48", "H 0.20 1.72 14.92", "H 1.56 0.13 16.22", "H 0.77 -2.21 16.57", "H -1.43 -2.92 15.62", "H -2.82 -1.32 14.38"]}, "run_times": ["rev-vdW-DF2 relaxation of a molecule in VASP, with the learned potential PET-MAD-S choosing the steps, 2 runs (29 atoms): 365 to 416 s each on 32 vCPUs (AMD EPYC).", "single points of a molecule in VASP, in rev-vdW-DF2, optB88-vdW, BEEF-vdW (29 atoms): 282 s on 32 vCPUs (AMD EPYC).", "single points of a molecule in VASP, in r²SCAN+rVV10 (29 atoms): 489 s on 32 vCPUs (AMD EPYC).", "rev-vdW-DF2 relaxation of a molecule in VASP, with the learned potential PET-MAD-S choosing the steps (10 atoms): 458 s on 8 vCPUs (AMD EPYC).", "single points of a molecule in VASP, in rev-vdW-DF2, optB88-vdW, BEEF-vdW (10 atoms): 708 s on 8 vCPUs (AMD EPYC).", "single points of a molecule in VASP, in r²SCAN+rVV10 (10 atoms): 599 s on 8 vCPUs (AMD EPYC).", "search over packings with the learned potential PET-MAD-S and D3 (126 atoms): 636 s on 32 vCPUs (AMD EPYC).", "rev-vdW-DF2 relaxation in VASP, with the learned potential PET-MAD-S choosing the steps, 15 runs (55 to 126 atoms): 177 to 513 s each on 32 vCPUs (AMD EPYC, Intel Xeon).", "single points in VASP, in rev-vdW-DF2, optB88-vdW, BEEF-vdW, 6 runs (55 to 126 atoms): 152 to 609 s each on 32 vCPUs (AMD EPYC, Intel Xeon).", "single points in VASP, in r²SCAN+rVV10, 6 runs (55 to 126 atoms): 242 to 610 s each on 32 vCPUs (AMD EPYC, Intel Xeon).", "single points in VASP, in rev-vdW-DF2, with spin, 3 runs (74 to 126 atoms): 173 to 428 s each on 32 vCPUs (AMD EPYC, Intel Xeon).", "search over packings with the learned potential PET-MAD-S and D3, 2 runs (74 to 85 atoms): 349 to 582 s each on 16 vCPUs (AMD EPYC, Intel Xeon)."]}